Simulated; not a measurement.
{"reaction": "Nb(CH3O)5 + SiH3N(CH3)2 → Nb(N(CH3)2)(CH3O)4 + SiH3OCH3", "what": "Exchange of ligands in the gas: CH3O on Nb changes places with N(CH3)2 on the Si of SiH3N(CH3)2.", "about": "One reaction of two uncharged molecules in the gas. The first is a precursor for atomic layer or chemical vapour deposition, a fragment of one or the product of its earlier exchanges, and the other a co-reactant, etchant, by-product or radical that it may meet. Such reactions run where doses overlap, and are only analogues of those on a surface. The reaction was listed by rule, so the same pair may react faster in another way, and its molecules may never have been made. Each is taken as a monomer, though some, such as BH3 and many of Al's, dimerise. Formulas show which atoms are joined, and no multiple bonds.", "method": {"program": "PySCF 2.15.1, in Gaussian basis sets with density fitting. Elements beyond Kr have scalar-relativistic core potentials, and lighter ones no relativity.", "search": "The learned potential OrbMol-v2 searched each molecule's shapes, conformers and spins. It sought the path from random guesses with the bonds half made, and by drawing the free molecules together, and followed each saddle down on both sides. Isomers of one complex are taken to interconvert freely.", "structures": "The lowest few forms of each molecule and the lowest path's saddles were relaxed in ωB97X-D3(BJ), in def2-TZVP with def2-SVP on C and H. So were that path's intermediates, and the reactants' complex and the deepest one where the potential binds them by over 34 kJ/mol, in one whole spin. That functional also gave the harmonic vibrations (by finite differences), the dipoles, the Mayer bond orders and the Hirshfeld charges, whose free atoms are spherical, spin-restricted Hartree–Fock ones.", "energies": "Single points on those structures in def2-TZVPD, with no counterpoise correction. ωB97M-V is the main method, and each molecule has the spin that is lowest in it. Open shells are unrestricted, and so is a singlet saddle, pair's complex or molecule with a partly filled d shell, where ωB97X-D3(BJ) finds that lower. Those states were tested for stability only in that functional, from which the others start. The d⁰ molecules of Cr, Ru and Os were tested too, unless a doubt says otherwise, but are taken as open shells only where all four functionals prefer that by 8 kJ/mol or more, since exact exchange favours it. Other singlet molecules are restricted and untested. r²SCAN has no exact exchange, and usually puts barriers too low. Spin–orbit coupling is left out, but for the levels of free O, OH and halogen atoms, which are from separate first-order PBE0 runs in our DFT code.", "thermal_terms": "Ideal gases at 1 bar, of rigid rotors with unscaled harmonic vibrations, each in one conformer. The entropy of modes under about 100 cm⁻¹ is damped by Grimme's formula. All the methods share these terms.", "rates": "Transition-state theory from the free reactants over each saddle, with Eckart's tunnelling. That is in series with their meeting, as hard spheres 5 Å across, and with the products' parting, by detailed balance with such a meeting (or for a single product, with its falling apart at kT/h). They're forward rates, in the limit of high pressure, with any complex in a steady state. An error of 10 kJ/mol changes one eightfold at 300 °C. The shared entropies' error can be tenfold too, and isn't in the spread."}, "known_errors": ["Against measurements on small molecules, ωB97M-V missed three of our five marks. Its reaction enthalpies are off by 7 kJ/mol on average (8%) in 27 cases with no transition metal, which passed, and by 20 (24%) in 14 with one, which missed. Its 16 rates of abstraction are off threefold on average, which passed. Its 12 other rates are off twentyfold, and their changes between like cases by 106%, which missed. The worst are its only two of transition metals: Ti(NMe2)4 with NH3 is ten million times too slow, for no known reason, and Fe(CO)4 with H2, which changes spin, 20,000 times too fast. Its 20 activation energies are off by 7 kJ/mol (42%), which missed. In that order CCSD(T), which lacks that Ti case, is off by 6%, 16%, elevenfold, eightfold and 21%. Four more cases have no calculated rate. Nearly all the rates are of silanes and germanes, and none is of Mo, W, Ru, Rh or Ir, nor of an exchange between centres, a silylation, an addition to an oxo or a transfer of O.", "In 47 random cases with a rate, most of them small, a separate search from other random starts gave one over ten times higher in 1 (2%), by 300,000 times, and over ten times lower in 2.", "DFT refines only the potential's lowest saddle for a stage, unless that fails. "], "molecules": {"Nb(CH3O)5": {"spin": "singlet", "reacting_bonds": ["Nb–O 1.90 Å, order 0.96"], "charges_e": ["Nb +1.00"], "dipole_D": 1.19, "symmetry_number": 1}, "SiH3N(CH3)2": {"spin": "singlet", "reacting_bonds": ["Si–N 1.72 Å, order 1.11"], "charges_e": ["Si +0.34"], "dipole_D": 1.06, "symmetry_number": 1}, "Nb(N(CH3)2)(CH3O)4": {"spin": "singlet", "reacting_bonds": ["Nb–N 1.97 Å, order 0.98"], "charges_e": ["Nb +0.97"], "dipole_D": 0.09, "symmetry_number": 2}, "SiH3OCH3": {"spin": "singlet", "reacting_bonds": ["Si–O 1.65 Å, order 1.13"], "charges_e": ["Si +0.38"], "dipole_D": 1.22, "symmetry_number": 1}}, "reaction_enthalpy_at_298_K_kJ_mol": {"ωB97M-V": 6.3, "PW6B95-D3(BJ)": 5.7, "PBE0-D3(BJ)": 7.4, "r²SCAN-D4": 8.2, "range": "2.5 kJ/mol, of values near zero", "signs": "agree"}, "of_which_zero_point_kJ_mol": -0.2, "reaction_entropy_at_298_K_J_mol_K": -8.4, "ωB97M-V_reaction_free_energy_at_1_bar_kJ_mol": {"100 °C": 9.6, "200 °C": 10.7, "300 °C": 11.9, "400 °C": 13.0}, "paths": [{"whole_spin": "singlet", "tries": 272, "path": "The lowest found. A lower one may exist.", "stages": [{"no_barrier": "On the potential the free reactants can fall together into an intermediate with both the old and the new bonds with no barrier. ωB97X-D3(BJ) single points at 19 places on that approach, from +5 to -86 kJ/mol over those molecules in their lowest spins, show none over 4 kJ/mol, though one between two of them wouldn't show, and that functional and basis tend to bind more than ωB97M-V does."}, {"imaginary_mode_cm-1": "68i", "enthalpy_over_the_free_reactants_at_298_K_kJ_mol": {"ωB97M-V": -11.7, "PW6B95-D3(BJ)": -16.1, "PBE0-D3(BJ)": -4.0, "r²SCAN-D4": -4.3, "range": "12.1 kJ/mol, 134% of their mean size", "signs": "agree"}, "of_which_zero_point_kJ_mol": 7.1, "entropy_at_298_K_J_mol_K": -211.0, "parting": ["Nb–O 3.20 Å, order 0.04", "Si–N 2.96 Å, order 0.07"], "forming": ["Nb–N 2.01 Å, order 0.81", "Si–O 1.65 Å, order 1.08"], "charge_on_the_first_reactants_atoms_e": 0.06, "structure_Å": "Nb 0.00 0.00 0.00; C 2.63 2.94 -1.16; H 3.01 1.93 -1.39; H 2.41 3.46 -2.11; H 3.41 3.50 -0.62; O 1.44 2.83 -0.40; C 3.02 -0.28 0.31; H 2.98 -1.17 0.95; H 3.16 0.61 0.96; H 3.92 -0.36 -0.34; O 1.88 -0.15 -0.49; C 1.07 -0.63 3.02; H 1.96 0.02 3.14; H 1.38 -1.68 3.12; H 0.36 -0.39 3.83; O 0.47 -0.41 1.78; C 0.45 0.86 -2.97; H 0.34 1.95 -3.11; H 0.04 0.35 -3.86; H 1.52 0.62 -2.87; O -0.23 0.46 -1.82; C -1.80 -2.12 -1.25; H -2.85 -2.26 -0.97; H -1.36 -3.11 -1.48; H -1.74 -1.49 -2.15; O -1.09 -1.53 -0.18; C -1.73 2.51 -0.32; H -1.17 2.58 -1.26; H -2.76 2.18 -0.55; H -1.79 3.52 0.12; N -1.06 1.60 0.61; C -1.70 1.66 1.92; H -1.20 0.99 2.62; H -1.65 2.69 2.32; H -2.77 1.38 1.86; Si 1.30 3.30 1.17; H 0.06 4.07 1.40; H 2.46 4.20 1.45; H 1.40 2.17 2.13"}], "lowest_complexes_found": [{"what": "an intermediate with both the old and the new bonds", "enthalpy_over_the_free_reactants_at_298_K_kJ_mol": {"ωB97M-V": -65.6, "PW6B95-D3(BJ)": -59.3, "PBE0-D3(BJ)": -55.6, "r²SCAN-D4": -56.4, "range": "10.0 kJ/mol, 17% of their mean size", "signs": "agree"}, "entropy_at_298_K_J_mol_K": -223.9, "parting": ["Nb–O 2.10 Å, order 0.43", "Si–N 1.85 Å, order 0.77"], "forming": ["Nb–N 2.29 Å, order 0.41", "Si–O 1.94 Å, order 0.48"], "charge_on_the_first_reactants_atoms_e": 0.07}]}], "rates": {"°C": [100, 200, 300, 400], "log10_rate_constant_cm3_per_molecule_and_s": {"ωB97M-V": [-15.8, -16.0, -16.1, -16.1], "PW6B95-D3(BJ)": [-15.2, -15.5, -15.7, -15.8], "PBE0-D3(BJ)": [-16.9, -16.9, -16.8, -16.7], "r²SCAN-D4": [-16.9, -16.8, -16.8, -16.7], "range": [1.7, 1.4, 1.1, 0.9]}, "ωB97M-V_log10_chance_per_collision": [-6.3, -6.5, -6.7, -6.7], "ωB97M-V_limited_at_300_°C_by": "a saddle", "ωB97M-V_tunnelling_factor_at_the_highest_saddle": [1.0, 1.0, 1.0, 1.0]}, "doubts": ["Some of these results are doubtful; see the notes after them."], "notes_on_the_results": {"doubts": ["Its highest saddle lies below the free reactants in electronic energy, where transition-state theory overstates the rate."]}, "run_times": ["search over shapes, conformers and spins, with the learned potential OrbMol-v2, 2 runs (26 to 30 atoms): 207 to 297 s each on 16 vCPUs (AMD EPYC).", "ωB97X-D3(BJ) relaxations and vibrations, and single points in four functionals, in PySCF, 2 runs (26 to 30 atoms): 2,175 to 4,354 s each on 16 vCPUs (AMD EPYC, Intel Xeon).", "search over shapes, conformers and spins, with the learned potential OrbMol-v2, 2 runs (9 to 13 atoms): 20 s each on 4 vCPUs (AMD EPYC).", "ωB97X-D3(BJ) relaxations and vibrations, and single points in four functionals, in PySCF, 2 runs (9 to 13 atoms): 119 to 245 s each on 4 vCPUs (AMD EPYC, Intel Xeon).", "search for a reaction's path, with the learned potential OrbMol-v2, 2 runs (39 atoms): 2,966 to 5,751 s each on 16 vCPUs (AMD EPYC).", "ωB97X-D3(BJ) single points along a path, in PySCF (39 atoms): 1,658 s on 32 vCPUs (AMD EPYC).", "ωB97X-D3(BJ) saddle search and vibrations, and single points in four functionals, in PySCF (39 atoms): 7,154 s on 32 vCPUs (AMD EPYC).", "ωB97X-D3(BJ) relaxation of a complex, its vibrations, and single points in four functionals, in PySCF, 2 runs (39 atoms): 8,413 to 9,258 s each on 32 vCPUs (AMD EPYC)."]}